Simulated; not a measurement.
{"formula": "Ca2GaTaO6", "space_group": "P2_1/c", "property": "elastic stiffness", "method": {"name": "r²SCAN, from the stresses under strains of about 1% with the atoms relaxed, at 0 K", "program": "dft", "known_error": "In our tests of r²SCAN on semiconductors and insulators without moments, the bulk modulus was typically 6% from the measured one (167 crystals), and the shear modulus 4%, mostly too high (57)."}, "notes": ["The constants are the independent ones, in Voigt's notation, with x along a and y in the plane of a and b.", "The first three moduli are a polycrystal's, as Hill's means of Reuss's and Voigt's bounds, and they give the sound speeds and the Debye temperature. The hydrostatic bulk modulus is a single crystal's, in the limit of zero pressure. The minimum conductivity is Cahill's estimate of what vibrations alone would carry in the same solid fully disordered, at high temperature, and isn't the crystal's.", "An elastically stable crystal can still have unstable vibrations.", "The values leave out spin–orbit coupling.", "The remaining notes are on the crystal's structure and ground state.", "In a wide-gap oxide of Ti, V, Nb, Ta, Mo or W, the gap in r²SCAN is typically 0 to 15% below the measured edge of absorption, by our tests."], "structure": {"cell": {"a": 5.404, "b": 5.514, "c": 9.388, "beta": 124.96}, "sites": [["Ca", "4e", 0.2383, 0.045, 0.7486], ["Ga", "2a", 0, 0, 0], ["Ta", "2d", 0.5, 0, 0.5], ["O", "4e", 0.1639, 0.2073, 0.4573], ["O", "4e", 0.2494, 0.7086, 0.4555], ["O", "4e", 0.3332, 0.023, 0.2498]], "relaxed_in": "r²SCAN", "starting_structure": "a guess, made by putting other elements into a known structure and scaling its cell"}, "values": {"bulk_modulus_GPa": 185, "shear_modulus_GPa": 97.2, "young_modulus_GPa": 248, "poisson_ratio": 0.28, "elastically_stable": true, "elastic_constants_GPa": {"C11": 303, "C12": 124, "C13": 122, "C22": 311, "C23": 126, "C33": 305, "C44": 119, "C55": 103, "C66": 85.5, "C15": 5.2, "C25": 2.3, "C35": -3.0, "C46": 5.0}, "density_g_per_cm3": 6.18, "hydrostatic_bulk_modulus_GPa": 185, "bulk_modulus_bounds_GPa": [185, 185], "shear_modulus_bounds_GPa": [96.5, 98.0], "universal_anisotropy_index": 0.08, "bulk_over_shear_modulus": 1.9, "young_moduli_along_x_y_z_GPa": [233, 238, 233], "linear_compressibilities_along_x_y_z_per_TPa": [1.86, 1.74, 1.81], "longitudinal_sound_speed_km_per_s": 7.13, "transverse_sound_speed_km_per_s": 3.97, "mean_sound_speed_km_per_s": 4.42, "debye_temperature_K": 583, "minimum_lattice_thermal_conductivity_W_per_m_K": 1.6}, "ground_state": {"method": "r²SCAN", "program": "dft", "energy_above_hull_meV_per_atom": 0, "magnetic_order": "none"}, "run_times": {"this_property": ["r²SCAN relaxation in a fixed cell for the elastic constants, 9 runs (20 atoms, 90 k-points): from 9 s (1 step) to 26 s (5 steps) on 16 vCPUs (AMD EPYC), summing to 2.9 min."]}}